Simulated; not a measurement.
{"title": "Diffusion of Ti through ε-TaN, as an interstitial", "series": ["Guests in ε-TaN, between the sites", "Ti in conducting nitrides, between the sites"], "method": "Plane-wave PAW DFT in our DFT code, in a neutral periodic cell of the ideal crystal, of fixed size, at 0 K, with no zero-point energy or spin–orbit coupling. The learned potential PET-OMat-S 1.0 proposed starting structures, and gives none of the values. r²SCAN relaxed them with quicker settings: a 2×2×2 k-mesh, a smearing of 0.2 eV, coarser grids, larger cores for a host's late metals, and plane waves that fade out around 390 eV. r²SCAN's energies are single points at those structures, on a 5×4×4 mesh (interpolated from a coarser one) with that cutoff at 510 eV and a search for lower electronic and magnetic states, and are extrapolated from a smearing of 0.1 eV to none. PBEsol, RPBE and optB86b-vdW gave single points on the coarse mesh, with spin only where r²SCAN has moments and with those structures stretched to each one's own lattice, and take r²SCAN's correction for the mesh. Tantalum has 13 valence electrons. ", "search": "The potential found 13 forms and tried 98 paths between them. r²SCAN then made 23 relaxations, screened the saddles that could matter by single points, and made 13 climbing-image elastic bands, from bent starts. No saddle's vibrations were calculated. The search lets the guest push out a host atom that stays near, but adds no other defect to the ideal crystal. This is diffusion through the perfect lattice, while in a real film grain boundaries are often much faster.", "definitions": "The migration barrier is the highest saddle of the lowest path found on which the guest can travel without end, over the defect's lowest form. The highest saddle over the guest's own element is the solution energy plus the barrier. The guest comes from hexagonal close-packed Ti. A relaxation volume is by how much the defect would swell the crystal at a fixed shape (which the bulk modulus also assumes), and directions are on the conventional cell's three axes.", "known_errors": "Interstitials' barriers in compounds haven't been checked against measurements. In tests, a final mesh 1.6 times as dense moved 9 barriers by 0.01 eV on average (0.4% of their size, and 0.03 eV at most), and 21 vacancies' formation energies by 0.03 eV on average (1.4% of their size, and 0.13 eV at most). Cells of twice the size moved 14 barriers by 0.09 eV on average (3.0% of their size, and 0.39 eV at most), and 12 vacancies' formation energies by 0.07 eV on average (2.3% of their size, and 0.29 eV at most). VASP in our DFT code's place moved 7 barriers by 0.01 eV on average (0.3% of their size, and 0.02 eV at most), and 4 vacancies' formation energies by 0.01 eV on average (0.3% of their size, and 0.02 eV at most). The search can miss a lower path or form. Of 53 routes that a test searched again, twice as hard and with other potentials, 4 ended with a saddle or a resting form over 0.1 eV lower, and 2 with one that much higher, by up to 23% of the barrier. ", "host": {"name": "ε-TaN", "structure": "the hexagonal ε phase", "space_group": "P-62m (189)", "r²SCAN lattice constants, Å": [5.201, 5.201, 2.909], "r²SCAN bulk modulus, GPa": 324, "supercell": "270 sites, at least 14.55 Å from their images", "formation energy, eV per atom": {"r²SCAN": -1.35, "PBEsol": -1.34, "RPBE": -0.98, "optB86b-vdW": -1.34}, "r²SCAN mean Bader charges, e": {"Ta": 1.72, "N": -1.72}, "r²SCAN chemical potentials, in eV from the pure elements'": {"Ta-rich": {"Ta": 0.0, "N": -2.7}, "N-rich": {"Ta": -2.7, "N": 0.0}}}, "values": {"migration barrier, eV": {"r²SCAN": 1.24, "PBEsol": 1.12, "RPBE": 0.98, "optB86b-vdW": 1.2}, "solution energy, eV": {"r²SCAN": 8.33, "PBEsol": 8.01, "RPBE": 8.08, "optB86b-vdW": 7.82}, "highest saddle over the guest's own element, eV": {"r²SCAN": 9.56, "PBEsol": 9.13, "RPBE": 9.06, "optB86b-vdW": 9.02}, "directions": "That barrier is for travel along [0 0 1] or any equivalent.", "migration barrier in all three dimensions, eV": {"r²SCAN": 1.3, "PBEsol": 1.23, "RPBE": 1.05, "optB86b-vdW": 1.22}, "agreement": "r²SCAN, PBEsol, RPBE and optB86b-vdW put the migration barrier from 0.98 to 1.24 eV, a spread of 21% of r²SCAN's value."}, "rates": {"about": "Each is log₁₀ of a rate in s⁻¹, as ν exp(−E/kT) with that functional's energy. ν is 4 THz, the frequency in a sine-shaped well of the limiting hop's r²SCAN height, length and mass. That leaves out the entropy and the number of equivalent hops, which can add two or more decades, and an error of 0.1 eV is 0.75 decades at 400 °C.", "one interstitial's passages over the highest saddle": {"100 °C": {"r²SCAN": -4.1, "PBEsol": -2.5, "RPBE": -0.7, "optB86b-vdW": -3.6}, "400 °C": {"r²SCAN": 3.4, "PBEsol": 4.3, "RPBE": 5.2, "optB86b-vdW": 3.6}, "800 °C": {"r²SCAN": 6.8, "PBEsol": 7.4, "RPBE": 8.0, "optB86b-vdW": 7.0}}}, "the lowest form, in r²SCAN": {"form": "The guest lies off the sites, 1.87 Å from the nearest.", "guest's nearest atoms' distances, Å": {"N": [2.22, 2.22, 2.22, 2.22, 2.44, 2.44], "Ta": [2.33, 2.33, 2.41, 2.41]}, "guest's Bader charge, e": 1.09, "guest's Bader volume, Å³": 8.4, "guest's moment, μB": 0.0, "relaxation volume, Å³": 14.7, "atoms around the guest (x y z from it, Å)": "N 0.15 -1.68 -1.44; N 0.15 1.68 -1.44; N 0.15 -1.68 1.45; N 0.15 1.68 1.45; Ta 1.40 0.00 -1.86; Ta 1.40 0.00 1.86; Ta -1.68 -1.72 0.00; Ta -1.68 1.72 0.00; N -1.99 0.00 -1.41; N -1.99 0.00 1.41; Ta 1.16 -2.95 0.00; Ta 1.16 2.95 0.00"}, "the highest saddle, in r²SCAN": {"on a hop in which": "an atom of Ta moves 0.7 Å", "that atom's nearest atoms' distances, Å": {"N": [1.96, 2.15, 2.16], "Ti": [2.16]}, "guest's nearest atoms' distances, Å": {"N": [1.87, 2.08, 2.12], "Ta": [2.16]}, "guest's Bader charge, e": 0.93, "guest's Bader volume, Å³": 9.6, "guest's moment, μB": 0.0, "relaxation volume, Å³": 19.0, "atoms around the guest (x y z from it, Å)": "N -1.58 1.00 0.00; N 1.26 1.65 0.00; N 1.82 -1.09 0.00; Ta -0.07 -2.16 0.00; Ta -0.33 2.05 1.51; Ta -0.33 2.05 -1.51; Ta 2.33 0.42 1.49; Ta 2.33 0.42 -1.49; Ta -0.33 -1.13 2.85; Ta -0.33 -1.13 -2.85; N -1.35 0.67 2.90; N -1.35 0.67 -2.90; Ta -2.96 0.40 1.46; Ta -2.96 0.40 -1.46"}, "path": {"about": "Energies here are r²SCAN's with the quicker settings, over form A, which is the lowest with the final ones. These hops can be repeated without end, and each round advances the guest by 2.91 Å along [0 0 1] on average.", "forms": {"A": {"energy, eV": 0.0, "form": "The guest lies off the sites, 1.87 Å from the nearest."}, "B": {"energy, eV": 0.96, "form": "The guest lies off the sites, 1.15 Å from the nearest. Empty or shared site: Ta (1.2 Å from the guest). An atom of Ta (2.2 Å from the guest) lies off the sites, 1.96 Å from an atom of N."}}, "hops": [{"from": "A", "to": "B", "in which": "the guest moves 1.23 Å", "top, eV": 1.11}, {"from": "B", "to": "B", "in which": "an atom of Ta moves 0.7 Å", "top, eV": 1.26}, {"from": "B", "to": "A", "in which": "the guest moves 1.23 Å", "top, eV": 1.11}]}, "run_times": ["r²SCAN relaxation of the perfect supercell, in our DFT code (270 atoms): 568 s on 16 vCPUs (AMD EPYC).", "r²SCAN single points at the full cutoff, on the fine mesh with a search for lower electronic states, and on the coarse mesh, in our DFT code (270 atoms): 63 s on one H200.", "single points in PBEsol, RPBE, optB86b-vdW, in our DFT code (270 atoms): 1,193 s on 8 vCPUs (AMD EPYC).", "relaxations of a reference crystal or molecule in each functional, in our DFT code, 8 runs (1 to 6 atoms): 5 to 84 s each on 8 vCPUs (AMD EPYC, Intel Xeon).", "a search for forms and paths with the learned potential PET-OMat-S 1.0, which only proposes structures (271 atoms): 5,456 s on 8 vCPUs (AMD EPYC).", "a stretch of the search for the lowest path, which is many r²SCAN relaxations and elastic bands, in our DFT code, 11 runs (271 atoms): 2,795 to 8,082 s each on 16 vCPUs (AMD EPYC, Intel Xeon).", "a stretch of the search for the lowest path, which is many r²SCAN relaxations and elastic bands, in our DFT code (271 atoms): 266 s on one H100.", "r²SCAN single points at the full cutoff, on the fine mesh with a search for lower electronic states, and on the coarse mesh, in our DFT code, 5 runs (271 atoms): 93 to 223 s each on one H100.", "single points in PBEsol, RPBE, optB86b-vdW, in our DFT code (271 atoms): 167 s on one H100.", "single points in HSE06, in our DFT code, in which at least one calculation stopped for want of memory (271 atoms): 6,562 s on 32 vCPUs (AMD EPYC)."]}